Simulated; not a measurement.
{"series": "Wet etching by water, helped by H₃PO₄, with 3 further water molecules: Si(OH)₃ bound to a metal through O", "what_changes": "the group that leaves", "about": "These values are gathered from the members' own records, and the series may have further members that aren't given here. A pair of members is compared in the methods that have both. The methods disagree on it if two put it in opposite orders, each by more than any stated margin, and it's otherwise too close to tell if one is within that margin. Signs are counted likewise. A percentage is null where the mean size is within the margin. Agreement between methods doesn't show that they're right.", "quantities": [{"quantity": "the free-energy barrier at 25 °C, in kJ/mol, as the largest rise from the separate reactants, their complex or an intermediate", "methods_and_checks": ["Each cluster is a free molecule, whose name gives the bond that breaks after a dash, or as atoms 1 and 2 of its SMILES, and one step's rate isn't a film's etch rate. The functionals' values are def2-TZVPD single points by PySCF 2.15.1, in SMD water unless another continuum is named, on B3LYP-D4's structures, which a learned potential proposed, and with B3LYP-D4's vibrations. Any CCSD(T) is Psi4 1.11's DLPNO, with MP2's correction to the basis limit and ωB97M-V's solvation. The separate reactants are the cluster alone, and the etchant with its waters, each at 1 mol/L but for water, which is pure. Every method's barrier is along the path whose top is the lowest found by ωB97M-V, though it may start from a minimum beside that path, and every method's highest free energy is on that same path, which needn't be the lowest by the other methods. These calculations missed their check against measurements. ωB97M-V's barriers are 13 kJ/mol (17%) off on average for molecules in water, and order 49 of 53 clearly different pairs rightly, but its differences are about as far off as the measured ones are large. Against films' etch rates it's 27 kJ/mol (30%) off for Si, Ge and their compounds, and 44 (54%) too low for metals' oxides. It orders only 24 of 35 clear pairs of films rightly, and wrongly makes nitride faster than silica in dilute HF, and Ge slower than Si in H₂O₂.", "A metal starts with at most four neighbours here, fewer than it has in many solids, and so may react far more easily than its film. Its levels include its uptake of water, which is taken to be fast, so they aren't like for like with a nonmetal's. It can take up only the case's own few waters, which it shares with any second metal, so it may still have too few.", "Water's own path also runs in such a bath, so a barrier above water's doesn't mean that this etchant slows the step."], "members": [{"member": "Si(OH)₃–OAl(OH)₂(H₂O)", "note": "Associative.", "ωB97M-V": 84.0, "PBE0-D3(BJ)": 70.6, "r²SCAN-D4": 78.0, "LC-ωPBE-D3(BJ)": 80.3}, {"member": "Si(OH)₃–OAl(OH)₃⁻", "note": "Associative.", "ωB97M-V": 73.1, "PBE0-D3(BJ)": 66.2, "LC-ωPBE-D3(BJ)": 71.3, "ωB97M-V in C-PCM": 66.7}, {"member": "Si(OH)₃–OGa(OH)₂(H₂O)", "note": "Associative. Its record lists a doubt.", "ωB97M-V": 63.8, "PBE0-D3(BJ)": 83.3, "r²SCAN-D4": 62.9, "LC-ωPBE-D3(BJ)": 72.3, "ωB97M-V in C-PCM": 62.7}, {"member": "Si(OH)₃–OTi(OH)₃", "note": "Associative.", "ωB97M-V": 81.4, "PBE0-D3(BJ)": 87.4, "r²SCAN-D4": 83.8, "LC-ωPBE-D3(BJ)": 81.9, "ωB97M-V in C-PCM": 77.7}, {"member": "Si(OH)₃–OZr(OH)₃", "note": "Associative. Its record lists a doubt.", "ωB97M-V": 79.7, "PBE0-D3(BJ)": 81.6, "r²SCAN-D4": 78.7, "LC-ωPBE-D3(BJ)": 81.1, "ωB97M-V in C-PCM": 85.5}, {"member": "Si(OH)₃–OHf(OH)₃", "note": "Associative.", "ωB97M-V": 81.8, "PBE0-D3(BJ)": 86.2, "r²SCAN-D4": 84.1, "LC-ωPBE-D3(BJ)": 81.1, "ωB97M-V in C-PCM": 91.3}, {"member": "Si(OH)₃–OSn(OH)₃", "note": "Associative.", "ωB97M-V": 68.9}]}, {"quantity": "the path's highest free energy above the separate reactants at 25 °C, in kJ/mol", "methods_and_checks": ["Each cluster is a free molecule, whose name gives the bond that breaks after a dash, or as atoms 1 and 2 of its SMILES, and one step's rate isn't a film's etch rate. The functionals' values are def2-TZVPD single points by PySCF 2.15.1, in SMD water unless another continuum is named, on B3LYP-D4's structures, which a learned potential proposed, and with B3LYP-D4's vibrations. Any CCSD(T) is Psi4 1.11's DLPNO, with MP2's correction to the basis limit and ωB97M-V's solvation. The separate reactants are the cluster alone, and the etchant with its waters, each at 1 mol/L but for water, which is pure. Every method's barrier is along the path whose top is the lowest found by ωB97M-V, though it may start from a minimum beside that path, and every method's highest free energy is on that same path, which needn't be the lowest by the other methods. These calculations missed their check against measurements. ωB97M-V's barriers are 13 kJ/mol (17%) off on average for molecules in water, and order 49 of 53 clearly different pairs rightly, but its differences are about as far off as the measured ones are large. Against films' etch rates it's 27 kJ/mol (30%) off for Si, Ge and their compounds, and 44 (54%) too low for metals' oxides. It orders only 24 of 35 clear pairs of films rightly, and wrongly makes nitride faster than silica in dilute HF, and Ge slower than Si in H₂O₂.", "A metal starts with at most four neighbours here, fewer than it has in many solids, and so may react far more easily than its film. Its levels include its uptake of water, which is taken to be fast, so they aren't like for like with a nonmetal's. It can take up only the case's own few waters, which it shares with any second metal, so it may still have too few.", "Water's own path also runs in such a bath, so a barrier above water's doesn't mean that this etchant slows the step."], "members": [{"member": "Si(OH)₃–OAl(OH)₂(H₂O)", "ωB97M-V": 54.7, "PBE0-D3(BJ)": 43.4, "r²SCAN-D4": 36.8, "LC-ωPBE-D3(BJ)": 48.5}, {"member": "Si(OH)₃–OAl(OH)₃⁻", "ωB97M-V": 58.1, "PBE0-D3(BJ)": 49.7, "r²SCAN-D4": 44.0, "LC-ωPBE-D3(BJ)": 55.5, "ωB97M-V in C-PCM": 55.3}, {"member": "Si(OH)₃–OGa(OH)₂(H₂O)", "ωB97M-V": 44.5, "PBE0-D3(BJ)": 50.4, "r²SCAN-D4": 28.4, "LC-ωPBE-D3(BJ)": 48.4, "ωB97M-V in C-PCM": 47.9}, {"member": "Si(OH)₃–OTi(OH)₃", "ωB97M-V": 53.3, "PBE0-D3(BJ)": 67.1, "r²SCAN-D4": 53.0, "LC-ωPBE-D3(BJ)": 57.2, "ωB97M-V in C-PCM": 48.9}, {"member": "Si(OH)₃–OZr(OH)₃", "PBE0-D3(BJ)": 26.0, "r²SCAN-D4": 10.9, "LC-ωPBE-D3(BJ)": 17.6, "ωB97M-V in C-PCM": 1.1}, {"member": "Si(OH)₃–OHf(OH)₃", "ωB97M-V": 0.8, "PBE0-D3(BJ)": 15.4, "r²SCAN-D4": 2.9, "LC-ωPBE-D3(BJ)": 1.6, "ωB97M-V in C-PCM": -4.5}, {"member": "Si(OH)₃–OSn(OH)₃", "ωB97M-V": 18.2}]}]}